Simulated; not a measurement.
{"property": "cleavage", "host": "Ga2O3", "host_structure": "β-gallia-type", "plane": "(1 0 0)", "series": ["The cleavage of β-gallia-type Ga2O3", "The cleavage of β-gallia-type crystals on (1 0 0)"], "definition": "The work of separation is the energy to part the crystal at a cut, per unit area, and so is the sum of the two new faces' energies. The rigid one moves the two sides apart with no atom relaxed, and the traction is its slope with the opening. The cut is the one with the lowest relaxed work that was found in the plane's own cell, and the lowest work also counts any wider cell that was searched. Griffith's toughness is the stress intensity at which a sharp mode-I crack on this plane releases the lowest work, by anisotropic elasticity in plane strain. It is given as a range over the directions of the crack's front. It leaves out lattice trapping and plastic flow, so a ductile metal's real toughness is far higher. The z axis is the plane's normal, so a slab's upper face is (1 0 0).", "method": "r²SCAN in VASP 6.6.1 (a patched build), on 30 atoms that are 17.9 Å thick, in a cell of 3.04 × 5.82 Å, with about 12.5 Å of vacuum once they're apart. The learned potential PET-MAD ranked 17 cuts of the plane's own cell, and searched the lowest for other forms, in 96 relaxations from shakes and bursts of heat. It searched 3 doubled cells likewise, for reconstructions and stepped cuts, in 2986 more. r²SCAN then relaxed the starts that are listed, and every value and structure here is DFT's. No atom was added or removed, and a reconstruction of a longer period would be missed. Forms in which N or O pairs as in a molecule were left out, where there was any other. Proposed forms in which a layer peels off were left out, since in a metastable crystal they begin another phase. So were clean faces on which the search's heat or hard shakes had put an atom on another element's site, or sunk one metal below another, which takes diffusion. The slab's middle, with 10 of its atoms, was held as in the crystal. The rest was relaxed on 12 k-points, and the energy is on 32 k-points, with Gaussian smearing of 0.07 eV and, where its faces differ, a dipole correction. A relaxation had that only if the slab has a gap and its two vacuum levels differ by over 1 eV. The closed cell has the same points in the plane, and its cut was opened by lengthening its third vector. All values are from plane waves to 600 eV and the PAW datasets Ga_h and O_GW_new. Stresses were corrected for the basis's Pulay stress. Moments, parallel on each face, were tried on the atoms that lose bonds, in the rigid cut and in any low slab with a gap under 0.6 eV. A magnetic state is given if it's over 4 meV lower, so where moments are just setting in, a traction can be too high by a few per cent of the peak. PBEsol and r²SCAN+rVV10 repeated the key energies, and the traction at r²SCAN's peak, as single points on its structures, strained to their own lattices, but for r²SCAN+rVV10, which is on r²SCAN's. HSE06 repeated the relaxed work on the unstrained structures and 12 k-points, with r²SCAN's change to the finer mesh added. The other functionals had the starting moments of r²SCAN's magnetic states, and tried no others. Bader's charges are from critic2. Neighbours are listed out to 2.25 Å, or to 1.22 times the nearest one's distance if that is more, and gaps are those on the k-mesh. There is no spin–orbit coupling, zero-point motion or temperature.", "known_errors": "On the cases calculated so far, the main method missed its check against published measurements, most of them taken from abstracts or at second hand: Griffith's toughness was off by 31% (0.18 MPa√m) at the median of 37 measured planes of brittle crystals, and too low in 25, and the order was right in 92% of the pairs whose measurements differ by over 30%. The plane of lowest toughness was one that is seen to cleave most readily in 36 of 47 crystals. In a sample of planes, a finer k-mesh or a thicker slab moved the work by under 1%, but by 3% where a face reconstructs deeply. Single points in a second code, our DFT code, on the same structures gave most works within 2%, and all within about 4%. With dispersion a slab still attracts its images: twice the vacuum raised such functionals' works by up to 0.013 J/m², which is 3% of a layered crystal's. A harder search of the wider cells was then added wherever a wider form competes, except in metallic elements, but such a plane may have a still lower one. The traction is that of the cut of the lowest rigid work, and on the learned potential another cut's peak is over 10% lower in 4% of planes.", "rigid_work_of_separation_J_per_m2": {"r2SCAN": 1.817, "PBEsol": 1.637, "r2SCAN+rVV10": 2.23}, "relaxed_work_of_separation_J_per_m2": {"r2SCAN": 1.36, "PBEsol": 1.197, "r2SCAN+rVV10": 1.775, "HSE06": 1.077}, "agreement_on_the_lowest_work": "The methods span 0.698 J/m², or 52% of their mean size.", "peak_traction_GPa": {"r2SCAN": 16.2, "PBEsol": 15.4, "r2SCAN+rVV10": 17.8}, "agreement_on_the_traction": "The methods span 2.4 GPa, or 15% of their mean size.", "opening_at_the_peak_r2SCAN_ang": 0.38, "Griffith_toughness_r2SCAN_MPa_sqrt_m": [0.53, 0.56], "stiffness_along_the_normal_r2SCAN_GPa": 241, "cut": {"bonds_broken_in_the_cell": "2 Ga–O of 2.02 Å", "outermost_atoms": "1 O on both faces", "gap_between_its_atomic_planes_ang": 1.83, "bonds_broken_per_nm2": 11.3, "rigid_work_per_broken_bond_r2SCAN_eV": 1.0}, "perfect_crystal_r2SCAN": {"space_group": "C2/m (12)", "conventional_cell_to_which_the_indices_refer": {"a_ang": 12.273, "b_ang": 3.045, "c_ang": 5.818, "beta": 103.79}, "gap_eV": 2.96, "atoms": [{"element": "O", "neighbours_ang": "1 Ga at 1.871, 1 Ga at 2.016, 2 Ga at 2.078", "bader_charge_e": -1.31}, {"element": "O", "neighbours_ang": "1 Ga at 1.837, 2 Ga at 1.947", "bader_charge_e": -1.3}, {"element": "Ga", "neighbours_ang": "3 O at 1.945, 1 O at 2.016, 2 O at 2.078", "bader_charge_e": 2.0}, {"element": "Ga", "neighbours_ang": "3 O at 1.840, 1 O at 1.871", "bader_charge_e": 1.91}, {"element": "O", "neighbours_ang": "2 Ga at 1.841, 1 Ga at 1.941", "bader_charge_e": -1.3}]}, "rigid_opening_r2SCAN": {"columns": ["opening_ang", "energy_J_per_m2", "traction_GPa", "gap_eV"], "rows": ["0 | 0.0 | 0.18 | 2.96", "0.15 | 0.111 | 12.4 | 2.91", "0.3 | 0.331 | 15.9 | 2.84", "0.38 | 0.462 | 16.2 | 2.81", "0.45 | 0.573 | 16.0 | 2.78", "0.6 | 0.798 | 14.0 | 2.71", "0.8 | 1.051 | 10.6 | 2.64", "1.05 | 1.289 | 8.24 | 2.57", "1.4 | 1.509 | 4.9 | 2.52", "1.9 | 1.676 | 2.3 | 2.51", "2.6 | 1.769 | 0.22 | 2.56", "3.6 | 1.805 | 0.2 | 2.62", "apart | 1.817 | – | 2.68"]}, "starts_on_the_coarser_mesh_r2SCAN": [{"start": "the rigid cut", "work_J_per_m2": 1.36, "ended": "as the one given"}, {"start": "a shake of the best", "work_J_per_m2": 1.36}], "relaxed_slab_r2SCAN": {"slab_gap_eV": 2.9, "ionisation_energy_of_the_highest_filled_level_which_may_be_a_surface_state_eV": 7.31, "outermost_atoms_of_either_face": [{"element": "O", "depth_ang": 0.0, "moved_outwards_ang": -0.01, "moved_sideways_ang": 0.08, "neighbours_ang": "1 Ga at 1.870, 2 Ga at 1.991", "bader_charge_e": -1.28}, {"element": "O", "depth_ang": 0.02, "moved_outwards_ang": 0.06, "moved_sideways_ang": 0.03, "neighbours_ang": "1 Ga at 1.870, 2 Ga at 1.991", "bader_charge_e": -1.28}, {"element": "Ga", "depth_ang": 0.27, "moved_outwards_ang": -0.11, "moved_sideways_ang": 0.07, "neighbours_ang": "1 O at 1.897, 4 O at 1.991", "bader_charge_e": 1.96}, {"element": "Ga", "depth_ang": 0.89, "moved_outwards_ang": 0.08, "moved_sideways_ang": 0.02, "neighbours_ang": "2 O at 1.858, 2 O at 1.870", "bader_charge_e": 1.9}, {"element": "O", "depth_ang": 1.95, "moved_outwards_ang": 0.05, "moved_sideways_ang": 0.02, "neighbours_ang": "2 Ga at 1.858, 1 Ga at 1.965", "bader_charge_e": -1.3}], "structure": {"cell_ang": [[3.045, 0.0, 0.0], [0.0, 5.818, 0.0], [0.0, 0.0, 28.6]], "atoms_ang": ["O -1.522 1.661 6.265", "O -1.522 4.174 6.289", "Ga 0.000 2.915 6.535", "Ga -1.522 0.015 7.153", "O 0.000 0.022 8.218", "O 0.000 2.884 8.432", "Ga 1.522 2.919 9.450", "Ga 0.000 -0.079 10.181", "O 1.522 -1.279 10.294", "O 1.522 1.308 10.381", "O 0.000 0.123 12.210", "O 0.000 2.738 12.314", "Ga 1.522 1.527 12.385", "Ga 0.000 -1.468 13.195", "O 1.522 -1.424 14.230", "O 1.522 1.392 14.321", "Ga 3.045 1.435 15.356", "Ga 1.522 -1.559 16.166", "O 3.045 -2.770 16.237", "O 3.045 -0.155 16.341", "O 1.522 -1.341 18.170", "O 1.522 1.246 18.257", "Ga 3.045 0.047 18.370", "Ga 1.522 -2.951 19.100", "O 3.045 -2.917 20.118", "O 3.045 -0.055 20.332", "Ga 4.567 -0.047 21.397", "Ga 3.045 -2.948 22.015", "O 4.567 -4.206 22.261", "O 4.567 -1.693 22.286"]}}, "run_times": ["r²SCAN relaxation of the crystal, in VASP (10 atoms): 668 s on 32 vCPUs (AMD EPYC).", "a search of cuts and their faces on the learned potential PET-MAD (30 atoms): 234 s on 16 vCPUs (AMD EPYC).", "r²SCAN relaxation of a slab, in VASP (30 atoms): 1,491 s on 16 vCPUs (AMD EPYC).", "r²SCAN relaxation of a slab, from a shake, in VASP (30 atoms): 3,268 s on 16 vCPUs (AMD EPYC).", "r²SCAN single point of the closed cell, in VASP, 2 runs (30 atoms): 229 to 874 s each on 16 vCPUs (AMD EPYC).", "r²SCAN single point of a slab, in VASP, 3 runs (30 atoms): 543 to 1,636 s each on 16 vCPUs (AMD EPYC).", "r²SCAN single point of a partly opened cut, in VASP, 11 runs (30 atoms): 337 to 1,593 s each on 16 vCPUs (AMD EPYC, Intel Xeon).", "PBEsol relaxation of the crystal, in VASP (10 atoms): 133 s on 32 vCPUs (AMD EPYC).", "PBEsol single point of the closed cell, in VASP (30 atoms): 206 s on 16 vCPUs (AMD EPYC).", "PBEsol single point of a slab, in VASP, 2 runs (30 atoms): 392 to 422 s each on 16 vCPUs (AMD EPYC).", "PBEsol single point of a partly opened cut, in VASP (30 atoms): 171 s on 16 vCPUs (Intel Xeon).", "r²SCAN+rVV10 single point of the closed cell, in VASP (30 atoms): 461 s on 16 vCPUs (AMD EPYC).", "r²SCAN+rVV10 single point of a slab, in VASP, 2 runs (30 atoms): 552 to 656 s each on 16 vCPUs (AMD EPYC, Intel Xeon).", "r²SCAN+rVV10 single point of a partly opened cut, in VASP (30 atoms): 494 s on 16 vCPUs (AMD EPYC).", "HSE06 single point of the closed cell, in VASP (30 atoms): 2,221 s on 32 vCPUs (AMD EPYC).", "HSE06 single point of a slab, in VASP (30 atoms): 3,366 s on 32 vCPUs (AMD EPYC).", "a search of faces in a wider cell on the learned potential PET-MAD, 6 runs (60 atoms): 1,031 to 6,900 s each on 16 vCPUs (AMD EPYC, Intel Xeon).", "r²SCAN phonons and stiffness of the unstrained crystal, in VASP (30 atoms): 4,075 s on 32 vCPUs (Intel Xeon)."]}